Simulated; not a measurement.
{"property": "nucleation of a metal on a surface: a small cluster, flat against heaped", "metal": "Ti", "atoms": 2, "substrate": "Ti(0001)", "series": ["Ti clusters on Ti(0001), by the number of atoms", "Clusters of 2 atoms on Ti(0001), by the metal", "Clusters of 2 Ti atoms, by the substrate"], "slab": "The slab was cut from the bulk crystal, and its lowest 32 atoms are held. Its cell has 64 atoms.", "method": "Plane-wave PAW DFT, with a dipole correction, a 3×3 k-mesh and 0.15 eV of Gaussian smearing, from which the energies are extrapolated to none. PBEsol (cutoff 420 eV) chose the structures. r²SCAN+rVV10 (450 eV) and RPBE (420 eV) relaxed those again wherever they give a value, with no wider search. Each of these has its own lattice constant, with r²SCAN+rVV10's c/a. In the DFT code each final energy had a search for lower electronic states with collinear spins, which doesn't try every magnetic order. There is no spin–orbit, zero-point or thermal term, and no vibrations were calculated. The free atom is in each method's lowest state, which needn't be the real atom's.", "search": "The learned potentials PET-MAD-S v1.6.0 and PET-OMat-S v1.0.0 (with D3) relaxed 200 random, grown and altered starts, and any that split or came within 4.3 Å of its periodic image was dropped. PBEsol at 420 eV on a 2×2 k-mesh shifted off Γ began to relax 5 of their low structures, and went on with 2, of which 1 had the full settings. A potential also chose some of the relaxations' steps, but every structure here ends on DFT's own forces (at most 0.06 eV/Å, or 0.08 in the other relaxed methods).", "definitions": "A cluster is heaped if an atom sits on top of others, or stands over 1.2 Å above one and clearly further from the slab, so an upright one counts. Any other is called flat, and can be tilted, puckered or even three-dimensional. Either may be a saddle. One under which a bond of the slab has parted counts apart, as reacted. Reactions, alloying and defects weren't searched for. But for their difference, the energies are of the lower of flat and heaped, and a positive binding is a gain.", "known_errors": "This method missed our own marks against measurements. In r²SCAN+rVV10, dimers' binding on metals had a median error of 47% (0.09 eV; always guessing the measured median gives 34%), too strong in 6 of 14, with the right sign in 10 of 11 changes over 0.1 eV. Lone atoms' binding, nearly all on metals, had a median error of 26% (0.53 eV; always guessing the measured median gives 15%), too strong in 21 of 26, with the right sign in 48 of 62 changes over 0.1 eV. Whether the flat cluster of six is the lower gave the observed wetting in 50 of 59 pairs, and wrongly said 'wets' in 9 and 'does not wet' in 0, while guessing that metals alone are wetted gets 50. No nitride, silica or passivated face was among these. A search of twice the effort from another seed, on 25 random pairs of this sort, ended over 0.1 eV lower for 8 of 129 structures and as much higher for 1 (by at most 1.2 eV, or 11% of that one's binding against free atoms). It found 6 forms that the first hadn't, and missed 3. With a denser mesh (and a metal one layer thicker) or a wider sheet, the binding per atom of 12 clusters of four against free atoms moved by at most 0.09 eV (2%). Heaped less flat moved by at most 0.11 eV (10% of its mean size), but for one case whose new search missed the lowest heap, by 2.0 eV.", "doubts": ["Some of these results are doubtful; see the notes after them."], "energies_eV": {"binding per atom, against lone adatoms": {"PBEsol": 0.14, "r²SCAN+rVV10": 0.01, "RPBE": 0.13}, "binding of the last atom, against a lone adatom": {"PBEsol": 0.28, "r²SCAN+rVV10": 0.01, "RPBE": 0.26}, "energy per atom over the bulk metal": {"PBEsol": 0.6, "r²SCAN+rVV10": 0.67, "RPBE": 0.58}, "binding per atom, against free atoms": {"PBEsol": 5.23, "r²SCAN+rVV10": 4.2, "RPBE": 4.24}}, "agreement_on_the_sign": {"binding per atom, against lone adatoms": "too close to tell, as a value is within 0.04 eV of zero"}, "forms_not_found": {"heaped": "The potentials' search gave no heaped structure, so DFT tried none."}, "structures_in_PBEsol": {"surface_cell_ang": [[11.6, 0.0], [5.8, 10.05]], "flat": {"shape": "a line", "raised_atoms": 0, "distances_between_neighbours_ang": [2.69], "each_atom's_nearest_in_the_slab_ang": ["Ti 2.48, Ti 2.70, Ti 2.70", "Ti 2.49, Ti 2.70, Ti 2.70"], "heights_over_the_clean_slab's_highest_atom_but_H_ang": [1.94, 1.97], "largest_move_of_a_slab_atom_but_H_ang": 0.26, "atoms'_Hirshfeld_moments_muB": [0.5, 0.6], "moment_of_the_cell_muB": 14.1, "work_function_eV": 3.79, "binding_within_the_cluster_lifted_off_and_frozen_eV": 2.46, "binding_of_that_frozen_cluster_to_the_slab_eV": 7.99, "distance_to_its_periodic_image_ang": 9.4, "atoms_from_its_middle_ang": ["Ti -1.17 0.67 -0.02", "Ti 1.17 -0.67 0.02"], "nearest_slab_atoms_ang": ["Ti -2.15 1.24 -2.22", "Ti 2.17 -1.25 -2.19", "Ti 0.70 1.15 -1.92", "Ti -0.65 -1.18 -1.92"]}}, "lone_adatom": {"binding_against_the_free_atom_eV": {"PBEsol": 5.09, "r²SCAN+rVV10": 4.2, "RPBE": 4.11}, "in_PBEsol": {"each_atom's_nearest_in_the_slab_ang": ["Ti 2.20"], "heights_over_the_clean_slab's_highest_atom_but_H_ang": [1.8], "largest_move_of_a_slab_atom_but_H_ang": 0.39, "atoms'_Hirshfeld_moments_muB": [1.2], "moment_of_the_cell_muB": 18.3, "work_function_eV": 4.06}}, "free_atom's_unpaired_electrons": {"PBEsol": 4.0, "r²SCAN+rVV10": 4.0, "RPBE": 3.7}, "bulk_metal_cohesive_energy_eV": {"PBEsol": 5.82, "r²SCAN+rVV10": 4.87, "RPBE": 4.81}, "clean_slab_in_PBEsol": {"work_function_eV": 4.47}, "notes_on_the_results": {"doubts": ["Under the flat cluster, the slab's own moment changed by -4 μB in PBEsol.", "The program questioned the state or energy of the lone adatom in PBEsol (unconfirmed_state), the flat cluster in PBEsol (unconfirmed_state) and the clean slab in PBEsol (unconfirmed_state).", "The clean slab is magnetic in PBEsol, r²SCAN+rVV10 and RPBE, which may be an artefact, and the energies there include whatever of that magnetism the metal quenches."]}, "run_times": ["search for a cluster's structures on the learned potential PET-MAD-S v1.6.0, 2 runs (65 to 66 atoms): 133 to 230 s each on 8 vCPUs (Intel Xeon).", "search for a cluster's structures on the learned potential PET-OMat-S v1.0.0, 2 runs (65 to 66 atoms): 104 to 207 s each on 8 vCPUs (Intel Xeon).", "PBEsol points of a first look at a cluster (first steps chosen on PET-MAD-S v1.6.0, corrected to them), in the DFT code, 4 runs (65 to 66 atoms): 357 to 1,459 s each on 8 vCPUs (AMD EPYC, Intel Xeon).", "PBEsol points of a first look at a cluster (first steps chosen on PET-OMat-S v1.0.0, corrected to them), in the DFT code, 4 runs (65 to 66 atoms): 660 to 1,312 s each on 8 vCPUs (AMD EPYC, Intel Xeon).", "PBEsol points that relax a cluster, with the search for lower states (first steps chosen on PET-OMat-S v1.0.0, corrected to them), in the DFT code (66 atoms): 1,436 s on 16 vCPUs (AMD EPYC).", "r²SCAN+rVV10 points that relax a cluster, with the search for lower states (first steps chosen on PET-OMat-S v1.0.0, corrected to them), in the DFT code (66 atoms): 2,352 s on 16 vCPUs (Intel Xeon).", "RPBE points that relax a cluster, with the search for lower states (first steps chosen on PET-OMat-S v1.0.0, corrected to them), in the DFT code (66 atoms): 500 s on 16 vCPUs (AMD EPYC).", "PBEsol single points of a cluster lifted off its slab, with the search for lower states, in the DFT code (2 atoms): 28 s on 8 vCPUs (AMD EPYC 9755).", "r²SCAN+rVV10 relaxation of a bulk metal in the DFT code (2 atoms): 12 s on 8 vCPUs (AMD EPYC).", "r²SCAN+rVV10 relaxation of a clean slab (64 atoms): 1,666 s on 16 vCPUs (AMD EPYC).", "PBEsol relaxation of a bulk metal in the DFT code (2 atoms): 9 s on 8 vCPUs (AMD EPYC).", "PBEsol relaxation of a clean slab, 2 runs (64 atoms): 190 to 1,103 s each on 16 vCPUs (AMD EPYC).", "test of whether clusters break a slab's bonds, on the learned potential PET-MAD-S v1.6.0 (68 atoms): 167 s on 4 vCPUs (AMD EPYC).", "test of whether clusters break a slab's bonds, on the learned potential PET-OMat-S v1.0.0 (68 atoms): 186 s on 4 vCPUs (AMD EPYC).", "PBEsol points that relax a cluster (first steps chosen on PET-MAD-S v1.6.0, corrected to them), in the DFT code (65 atoms): 786 s on 8 vCPUs (AMD EPYC).", "PBEsol points that relax a cluster, with the search for lower states (first steps chosen on PET-MAD-S v1.6.0, corrected to them), in the DFT code, 2 runs (65 atoms): 2,691 to 2,907 s each on 16 vCPUs (Intel Xeon).", "r²SCAN+rVV10 points that relax a cluster, with the search for lower states (first steps chosen on PET-MAD-S v1.6.0, corrected to them), in the DFT code (65 atoms): 2,202 s on 16 vCPUs (AMD EPYC).", "RPBE relaxation of a bulk metal in the DFT code (2 atoms): 9 s on 8 vCPUs (AMD EPYC).", "RPBE relaxation of a clean slab, 2 runs (64 atoms): 91 to 288 s each on 16 vCPUs (AMD EPYC).", "RPBE points that relax a cluster, with the search for lower states (first steps chosen on PET-MAD-S v1.6.0, corrected to them), in the DFT code (65 atoms): 514 s on 16 vCPUs (AMD EPYC).", "PBEsol single point of a clean slab, with the search for lower states, in the DFT code (64 atoms): 1,028 s on 16 vCPUs (AMD EPYC).", "PBEsol states of a free atom in the DFT code (1 atoms): 24 s on 8 vCPUs (AMD EPYC).", "r²SCAN+rVV10 single point of a clean slab, with the search for lower states, in the DFT code (64 atoms): 422 s on 16 vCPUs (AMD EPYC).", "r²SCAN+rVV10 states of a free atom in the DFT code (1 atoms): 146 s on 8 vCPUs (AMD EPYC).", "RPBE single point of a clean slab, with the search for lower states, in the DFT code (64 atoms): 314 s on 16 vCPUs (AMD EPYC).", "RPBE states of a free atom in the DFT code (1 atoms): 65 s on 8 vCPUs (AMD EPYC)."]}